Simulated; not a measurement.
{"material": "P6/mmm YSi₂(10-11) on R3m MoS₂(0001)", "family": "metals on semiconductors and insulators", "design": {"substrate": "MoS2 R3m", "film": "YSi2 P6/mmm", "fit": 1}, "method": "One abrupt interface between two stoichiometric slabs in vacuum, at 0 K, with the film strained to the substrate. Indices are on the axes of each space group's standard setting. Each crystal was relaxed beforehand in r²SCAN+rVV10 in VASP. The learned potential PET-MAD ranked its faces and endings, and with D3 chose the arrangement, and but for magnetic metals and some other magnets set the film's thinning and inner displacements and each slab's far face, which DFT holds as they are. r²SCAN+rVV10 in our DFT code (PAW, 480 eV, dipole correction) relaxed up to 6 Å on each side of the interface, and the same atoms of each slab alone, for up to three pairs of endings. The values are those of the pair with the highest work of separation less the cost of its two cuts, which is the potential's less what the bare slabs gain in DFT. Band edges are those of the unstrained bulk crystals in HSE06, plus any spin–orbit shift from r²SCAN in VASP, lined up by the atoms' potentials in each slab's middle, and followed to the interface along any field there.", "check_against_measurements": {"summary": "The barriers were compared with published measurements on 249 pairs, whatever face was measured and with a pair's two barriers related by its measured gap, and were 0.45 eV off for electrons and 0.53 for holes (root mean square), with the largest misses on wide gaps. Their differences between two substrates under one metal beat predicting none, though for electrons only narrowly without the gaps of over 5 eV, but those between two metals on one substrate didn't: they were 0.44 eV off against 0.38, though 70% of those measured at 0.2 eV or more had the right sign. The works were compared with those of 62 pairs, mostly from liquid drops on ceramics or glass and then raised by 28% (the median by which the solid metals' calculated surface energies exceed their liquids' measured surface tensions), and were 0.76 J/m² too high on average, most of all on nitrides, SiC and diamond, and their differences were worse than predicting none (1.04 against 0.54 J/m²). The dipole is unchecked. Where two metals' barriers were calculated to differ by 0.65 eV or more, the measured difference was typically a third of that, so a ranking of metals is the calculation's, and may not hold in real contacts. The 25 electron barriers that were calculated at 0.6 eV or less, with 1.5 eV or more for holes, were 0.5 eV too low on average. About a fifth of the library was added after this comparison: most of its magnets, ordered alloys and semimetals, every crystal of over 24 atoms, and those with Pr, Nd or a noble gas. Eleven electron barriers with those metals, seven of them Cr's, were then 0.77 eV off, or 0.43 without Cr on BN, which was 2.2 eV too low. Three more were stopped unfinished.", "properties": {"electron barrier": {"bar": "missed, with an error in a change of substrate of 0.63 eV, against a bar of 0.40 and 1.31 for predicting no change", "least_change_taken_as_resolved": "0.65 eV"}, "hole barrier": {"bar": "missed, with an error in a change of substrate of 0.80 eV, against a bar of 0.40 and 1.71 for predicting no change", "least_change_taken_as_resolved": "0.8 eV"}}, "failed": {"a barrier's change between two metals on one substrate": "an error of 0.44 eV, against a bar of 0.40 and 0.38 for predicting no change", "work of separation": "an error in a change of 1.04 J/m², against a bar of 0.45 and 0.54 for predicting no change"}}, "known_limit": "Against measurements of liquid metals on crystals with a gap, this method's works of separation did worse than predicting no change. They are those of ideal, clean faces, and can be many times the measured ones, above all on diamond, SiC and nitrides. Our DFT code often warns that a k-mesh, which is shifted off Γ, lacks the crystal's symmetry. For 107 bulk crystals with that warning, the HSE06 gaps were within 0.1 eV of VASP's. Its effect on the slabs is untested.", "warnings": ["Nothing tests how far the two crystals would react in time, or whether this interface could be grown. Other faces, endings or oxygen contents can give very different values."], "substrate": {"formula": "MoS2", "space_group": "R3m", "lattice_lengths_A": [3.178, 3.178, 18.608], "face": "(0001)", "cells_in_the_ending": 1, "outer_planes_before_relaxing": "S, Mo at 1.6 Å", "on_the_relaxed_bare_face": "each element's outermost atom lies at a depth of 0.0 Å for S and 1.6 Å for Mo", "hse06_gap_eV": 1.41, "r2scan_rvv10_gap_without_spin_orbit_coupling_eV": 1.02, "spin_orbit_coupling_included": true, "bare_ionisation_energy_eV": 5.74, "bare_electron_affinity_eV": 4.33}, "film": {"formula": "YSi2", "space_group": "P6/mmm", "lattice_lengths_A": [4.067, 4.067, 3.975], "face": "(10-11)", "cells_in_the_ending": 1, "outer_planes_before_relaxing": "Si, Y at 0.4 Å, Si at 0.9 Å, Si at 2.6 Å", "on_the_relaxed_bare_face": "each element's outermost atom lies at a depth of 0.0 Å for Si and 0.7 Å for Y", "note": "The lattice lengths are the unstrained crystal's, and the bare levels the strained film's.", "bare_work_function_eV": 4.18}, "fit": "2 cells of YSi₂(10-11) on 5 of MoS₂(0001), with [11-2-3] along [10-10], in 43.7 Å² and 90 atoms; the film is strained by +4.6% and −3.2% in the plane and −0.7% along its normal", "values": {"electron_barrier_eV": 0.34, "hole_barrier_eV": 1.08, "work_of_separation_J_per_m2": 0.46, "shortest_distance_across_A": 2.77, "interface_dipole_eV": -0.48}, "standard_errors": {}, "definitions": {"electron_barrier_eV": "The substrate's conduction edge less the Fermi level.", "hole_barrier_eV": "The Fermi level less the substrate's valence edge.", "work_of_separation_J_per_m2": "The energy to part the interface into two relaxed slabs, with the film still strained.", "shortest_distance_across_A": "The shortest distance between an atom of the substrate and one of the film.", "interface_dipole_eV": "How far joining raises the film's levels against the substrate's, from where a common vacuum level puts them."}, "search": ["the learned potential PET-MAD, with D3's dispersion, relaxed 32 placings, and has a work of separation of 0.55 J/m² for this one", "MoS₂ ends, before relaxing and in one cell of its face, in S, Mo at 1.6 Å", "YSi₂ ends, before relaxing and in one cell of its face, in Si, Y at 0.4 Å, Si at 0.9 Å, Si at 2.6 Å"], "other_endings": [], "bonding": "shortest distance across 2.77 Å (Si–S, the film's atom first); contacts within 1.17 times their covalent radii and 0.7 Å of both atoms' shortest: Y–S 2.3 per nm² at 3.12 Å", "structure": {"cell_A": [[0.0, 5.504, 0.0], [-7.944, -2.752, 0.0], [0.0, 0.0, 50.4]], "symbols": "S Mo S S Mo S S Mo S S Mo S S Mo S S Mo S S Mo S S Mo S S Mo S S Mo S S Mo S S Mo S S Mo S S Mo S S Mo S S Mo S S Mo S S Mo S S Mo S S Mo S Si Y Si Si Y Si Si Y Si Si Y Si Si Y Si Si Y Si Si Y Si Si Y Si Si Y Si Si Y Si", "substrate_atoms": 60, "positions_from_the_learned_potential_A": [[-4.77, 0.93, 7.37], [-4.77, 2.76, 8.93], [-4.77, 0.93, 10.48], [-6.36, 0.0, 13.51], [-6.36, 1.83, 15.07], [-6.36, 0.0, 16.62], [-6.36, 1.83, 19.72], [-4.77, 0.92, 21.27], [-6.36, 1.83, 22.83], [-4.77, 0.9, 25.85], [-4.77, 2.75, 27.41], [-4.77, 0.89, 28.91], [-1.59, 0.93, 7.37], [-1.59, 2.76, 8.93], [-1.59, 0.93, 10.48], [-3.18, 0.0, 13.51], [-3.18, 1.83, 15.07], [-3.18, 0.0, 16.62], [-3.18, 1.83, 19.72], [-1.59, 0.92, 21.27], [-3.18, 1.83, 22.83], [-1.6, 0.91, 25.84], [-1.6, 2.74, 27.42], [-1.58, 0.89, 28.94], [-3.18, 3.68, 7.37], [-3.18, 0.01, 8.93], [-3.18, 3.68, 10.48], [-4.77, 2.75, 13.51], [-4.77, -0.92, 15.07], [-4.77, 2.75, 16.62], [-4.77, -0.92, 19.72], [-3.18, 3.67, 21.27], [-4.77, -0.92, 22.83], [-3.18, 3.65, 25.84], [-3.17, -0.04, 27.4], [-3.19, 3.65, 29.0], [-6.36, -1.83, 7.37], [-6.36, 0.01, 8.93], [-6.36, -1.82, 10.48], [-0.0, 0.0, 13.51], [-0.0, 1.83, 15.07], [-7.94, -2.75, 16.62], [-0.0, 1.83, 19.72], [-6.36, -1.83, 21.27], [-7.94, -0.92, 22.83], [-6.35, -1.85, 25.82], [-6.37, -0.03, 27.4], [-6.37, -1.86, 28.96], [-0.0, 3.68, 7.37], [-0.0, 0.01, 8.93], [-0.0, 3.68, 10.48], [-1.59, 2.75, 13.51], [-1.59, 4.59, 15.07], [-1.59, 2.75, 16.62], [-1.59, 4.59, 19.72], [-0.0, 3.67, 21.27], [-1.59, 4.59, 22.83], [-0.01, 3.65, 25.84], [-7.94, 2.74, 27.38], [-7.93, 0.93, 28.95], [-2.8, 2.35, 43.03], [-3.91, -0.34, 42.35], [-5.07, 2.42, 42.2], [-1.66, -0.43, 40.27], [-2.83, 2.34, 39.86], [-3.92, -0.42, 39.44], [-4.62, 0.98, 37.7], [-1.77, -0.39, 37.27], [-2.89, 2.36, 36.84], [-3.57, 3.74, 35.08], [-4.67, 0.97, 34.72], [-1.86, -0.39, 34.26], [-2.47, 0.92, 32.39], [-7.58, 2.33, 32.07], [-4.75, 1.05, 31.56], [-6.77, 0.98, 43.03], [-7.88, -1.72, 42.35], [-1.1, 3.79, 42.2], [-5.64, -1.81, 40.27], [-6.8, 0.97, 39.86], [-7.89, -1.8, 39.44], [-0.65, 2.36, 37.7], [-5.74, -1.77, 37.27], [-6.86, 0.98, 36.84], [-7.54, 2.38, 35.06], [-0.71, 2.36, 34.72], [-5.8, -1.78, 34.21], [-6.41, -0.4, 32.39], [-3.53, 3.69, 32.07], [-0.77, 2.39, 31.67]], "relaxed_positions_A": [[-4.77, 0.93, 7.37], [-4.77, 2.76, 8.93], [-4.77, 0.93, 10.48], [-6.36, 0.0, 13.51], [-6.36, 1.83, 15.07], [-6.36, 0.0, 16.62], [-6.36, 1.83, 19.72], [-4.77, 0.92, 21.27], [-6.36, 1.83, 22.83], [-4.8, 0.92, 25.85], [-4.8, 2.74, 27.43], [-4.8, 0.9, 28.94], [-1.59, 0.93, 7.37], [-1.59, 2.76, 8.93], [-1.59, 0.93, 10.48], [-3.18, 0.0, 13.51], [-3.18, 1.83, 15.07], [-3.18, 0.0, 16.62], [-3.18, 1.83, 19.72], [-1.59, 0.92, 21.27], [-3.18, 1.83, 22.83], [-1.63, 0.93, 25.87], [-1.62, 2.75, 27.45], [-1.62, 0.91, 28.98], [-3.18, 3.68, 7.37], [-3.18, 0.01, 8.93], [-3.18, 3.68, 10.48], [-4.77, 2.75, 13.51], [-4.77, -0.92, 15.07], [-4.77, 2.75, 16.62], [-4.77, -0.92, 19.72], [-3.18, 3.67, 21.27], [-4.77, -0.92, 22.83], [-3.21, 3.66, 25.89], [-3.22, -0.0, 27.41], [-3.22, 3.67, 29.03], [-6.36, -1.83, 7.37], [-6.36, 0.01, 8.93], [-6.36, -1.82, 10.48], [0.0, 0.0, 13.51], [0.0, 1.83, 15.07], [-7.94, -2.75, 16.62], [0.0, 1.83, 19.72], [-6.36, -1.83, 21.27], [-7.94, -0.92, 22.83], [-6.38, -1.84, 25.86], [-6.38, -0.0, 27.42], [-6.4, -1.85, 28.99], [-0.0, 3.68, 7.37], [-0.0, 0.01, 8.93], [-0.0, 3.68, 10.48], [-1.59, 2.75, 13.51], [-1.59, 4.59, 15.07], [-1.59, 2.75, 16.62], [-1.59, 4.59, 19.72], [0.0, 3.67, 21.27], [-1.59, 4.59, 22.83], [-0.04, 3.66, 25.87], [-7.98, 2.76, 27.41], [-7.96, 0.94, 28.98], [-2.63, 2.44, 43.06], [-3.74, -0.25, 42.38], [-4.9, 2.51, 42.23], [-1.5, -0.34, 40.31], [-2.67, 2.43, 39.89], [-3.75, -0.33, 39.48], [-4.45, 1.07, 37.73], [-1.6, -0.3, 37.3], [-2.72, 2.45, 36.88], [-3.5, 3.75, 35.08], [-4.58, 0.99, 34.77], [-1.79, -0.4, 34.31], [-2.43, 0.86, 32.45], [-7.56, 2.3, 32.14], [-4.76, 1.01, 31.71], [-6.6, 1.07, 43.06], [-7.71, -1.63, 42.38], [-0.93, 3.88, 42.23], [-5.47, -1.72, 40.31], [-6.64, 1.06, 39.89], [-7.73, -1.71, 39.48], [-0.48, 2.45, 37.73], [-5.57, -1.68, 37.3], [-6.7, 1.07, 36.88], [-7.46, 2.37, 35.07], [-0.61, 2.37, 34.76], [-5.76, -1.76, 34.28], [-6.38, -0.49, 32.42], [-3.55, 3.68, 32.14], [-0.78, 2.33, 31.7]], "largest_force_eV_per_A": 0.052}, "run_times": ["structure search with the learned potential PET-MAD and D3 (90 atoms): 111 s on 16 vCPUs (AMD EPYC).", "r²SCAN+rVV10 potentials and edges of a bulk crystal in our DFT code (3 atoms): 9 s on 16 vCPUs (AMD EPYC).", "HSE06 band edges of a bulk crystal in our DFT code (3 atoms): 17 s on 16 vCPUs (AMD EPYC).", "r²SCAN+rVV10 relaxation of a slab in our DFT code, 3 runs (30 to 90 atoms): 23 to 146 s each on 16 vCPUs (AMD EPYC).", "r²SCAN+rVV10 single point of a slab in our DFT code, 3 runs (30 to 90 atoms): 28 to 139 s each on 16 vCPUs (AMD EPYC, Intel Xeon)."]}